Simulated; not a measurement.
{"property": "ideal shear strength", "host": "WC", "host_structure": "WC-type", "load": "shear on (1 0 -1 1) along [-1 2 -1 0]", "series": ["Ideal strengths of WC-type WC", "The ideal strength of WC-type crystals in shear on (1 0 -1 1) along [-1 2 -1 0]"], "definition": "The crystal's (1 0 -1 1) planes, whose normal is z, are sheared evenly towards [-1 2 -1 0], which is x, with its atoms and the other five stresses relaxed. The ideal strength is the first peak of the true stress against the engineering strain, along a path that keeps the cell's periodicity and the symmetry that the load leaves. It is an upper bound for a crystal with no defects, and real ones usually fail far below it.", "method": "r²SCAN, PBEsol and RPBE each relaxed the crystal and followed its own path, in VASP 6.6.1 (a patched build), in a cell of 2 atoms with 9,261 k-points and Methfessel–Paxton smearing of 0.2 eV. All values are from plane waves to 600 eV and the PAW datasets W_sv_GW and C_GW_new. Stresses were corrected for the basis's Pulay stress. An optimiser of ours relaxed whatever the load's symmetry leaves free, until what was left should change the stress by about 1% or 0.02 GPa, though a point, even the peak, can be some 6% high where the crystal is about to give way. The highest point was then nudged, within that symmetry, and relaxed again more tightly. A fall of under 2% or 0.12 GPa isn't counted as a peak. The peak is the highest calculated point, so its strain can be off by half a step, and its stress can be about 2% low. The runs had no spin, and at the highest stress a start from parallel moments found no lower state. r²SCAN's path was tested near its highest stress, and further back if it was unstable there. The test took the phonons by finite displacements (Phonopy), at the 8 wavevectors of a supercell of 16 atoms with 384 k-points, and long waves in every direction from the elastic constants under that stress. It misses instabilities at other wavevectors, and any that has healed by that strain. Wavevectors are in the conventional cell's reciprocal vectors. There is no spin–orbit coupling, zero-point motion or temperature.", "known_errors": "On the cases calculated so far, the main method missed its check against published measurements, most of them taken from abstracts or at second hand: a crystal's lowest limit in shear differed from the stress at an indenter's first pop-in by 38% (1.9 GPa) at the median of 22 crystals, and was the higher in 12, and the order was right in 83% of the pairs whose measurements differ by over 30%. In a sample of cases, a finer k-mesh with less smearing moved most peaks by under 1%, but several metals' by up to 7%. Where a curve pauses, the mesh can also decide whether that pause counts as the first peak, and so change the value severalfold. Single points in a second code, our DFT code, on the same structures gave most peak stresses within 2%, and all over 1 GPa within 6%. A metal's first slope is less certain than its peak. ", "peak_stress_GPa": {"r2SCAN": 37.9, "PBEsol": 38.7, "RPBE": 34.5}, "agreement": "The methods span 4.2 GPa, or 11% of their mean size.", "strain_at_the_peak_percent": {"r2SCAN": 19.7, "PBEsol": 21.0, "RPBE": 19.5}, "how_the_path_ends": {"r2SCAN, PBEsol and RPBE": "The stress passes through a smooth peak."}, "earlier_instability": "In r²SCAN no tested phonon or long wave is clearly unstable at a strain of 17.5%, where the stress is 98% of its highest.", "peak_stress_over_modulus_under_this_load_r2SCAN": 0.138, "unstrained_crystal": {"space_group": "P-6m2 (187)", "conventional_cell_to_which_the_indices_refer": {"r2SCAN": {"a_ang": 2.912, "c_ang": 2.836, "gamma": 120.0}, "PBEsol": {"a_ang": 2.899, "c_ang": 2.828, "gamma": 120.0}, "RPBE": {"a_ang": 2.933, "c_ang": 2.857, "gamma": 120.0}}, "modulus_under_this_load_from_the_elastic_constants_r2SCAN_GPa": 274, "the_same_from_a_parabola_through_the_path's_first_three_points_r2SCAN_GPa": 273, "structure_r2SCAN": {"cell_ang": [[-1.456, -1.676, 1.884], [2.912, 0.0, 0.0], [0.0, 2.119, 1.884]], "atoms_ang": ["W 0.000 0.000 0.000", "C 1.456 0.501 1.570"]}}, "path_r2SCAN": {"columns": ["strain_percent", "stress_GPa", "energy_meV_per_atom", "volume_change_percent", "strain_along_z_percent", "the_W–C_bond_that_stretches_most_ang"], "rows": ["0.0 | 0.0 | 0.0 | 0.0 | 0.0 | 2.199", "1.4 | 3.83 | 1.7 | 0.0 | 0.0 | 2.211", "3.5 | 9.56 | 10.9 | 0.1 | 0.1 | 2.231", "7.0 | 18.6 | 43.1 | 0.2 | 0.3 | 2.269", "10.5 | 26.7 | 94.7 | 0.6 | 0.7 | 2.316", "14.0 | 33.3 | 163.3 | 1.0 | 1.3 | 2.373", "17.5 | 37.2 | 243.5 | 1.7 | 1.9 | 2.448", "19.7 | 37.9 | 296.8 | 2.3 | 2.4 | 2.51", "21.0 | 37.7 | 327.9 | 2.6 | 2.7 | 2.547", "22.8 | 36.3 | 368.6 | 3.3 | 3.3 | 2.613", "24.5 | 34.2 | 407.0 | 3.9 | 3.9 | 2.679"]}, "tests_of_stability_r2SCAN": {"columns": ["strain_percent", "lowest_phonon", "stiffness_of_the_softest_long_wave_GPa"], "rows": ["17.5 | 3.62 THz at q = (0, 0.5, 0) | 62.8"]}, "path_PBEsol_strain_percent_and_stress_GPa": "0.0 0.0; 1.4 3.78; 3.5 9.48; 7.0 18.5; 10.5 26.5; 14.0 33.2; 17.5 37.6; 21.0 38.7; 22.8 37.8; 24.5 35.8", "path_RPBE_strain_percent_and_stress_GPa": "0.0 0.0; 1.4 3.52; 3.5 8.8; 7.0 17.1; 10.5 24.5; 14.0 30.5; 17.5 34.0; 19.5 34.5; 21.0 34.3; 21.9 33.6; 22.8 32.8; 24.5 30.4", "at_the_highest_stress_r2SCAN": {"space_group": "P1 (1)", "stresses_xx_yy_zz_yz_xz_xy_GPa_tension_positive": [-0.01, 0.01, -0.01, 0.01, 37.9, 0.0], "bonds_in_the_cell_with_their_lengths_unstrained_and_here_ang": ["1 W–C: 2.20 to 2.51", "1 W–C: 2.20 to 2.22", "1 W–C: 2.20 to 2.20", "1 W–C: 2.20 to 2.19", "1 W–C: 2.20 to 2.14", "1 W–C: 2.20 to 2.10"], "structure": {"cell_ang": [[-1.072, -1.708, 1.93], [2.909, 0.0, 0.0], [0.358, 2.084, 1.93]], "atoms_ang": ["W -0.008 -0.014 -0.046", "C 1.769 0.487 1.654"]}}, "run_times": ["r²SCAN relaxation of the crystal, in VASP (2 atoms): 256 s on 16 vCPUs (AMD EPYC).", "r²SCAN relaxations along the path, in VASP, 3 runs (2 atoms): 1,307 to 1,584 s each on 16 vCPUs (AMD EPYC, Intel Xeon).", "r²SCAN single point at the peak, and a trial of moments, in VASP (2 atoms): 1,156 s on 16 vCPUs (AMD EPYC).", "r²SCAN phonons and stiffness of the unstrained crystal, in VASP (32 atoms): 1,684 s on 32 vCPUs (Intel Xeon).", "r²SCAN phonons and stiffness of the strained crystal, in VASP (16 atoms): 5,756 s on 32 vCPUs (AMD EPYC).", "PBEsol relaxation of the crystal, in VASP (2 atoms): 64 s on 16 vCPUs (AMD EPYC).", "PBEsol relaxations along the path, in VASP, 2 runs (2 atoms): 673 to 1,208 s each on 16 vCPUs (AMD EPYC, Intel Xeon).", "RPBE relaxation of the crystal, in VASP (2 atoms): 47 s on 16 vCPUs (AMD EPYC).", "RPBE relaxations along the path, in VASP, 2 runs (2 atoms): 889 to 1,300 s each on 16 vCPUs (AMD EPYC, Intel Xeon)."]}